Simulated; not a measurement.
{"step": "cyclo[CH(O)CH2CH2CHCHCH2CH2CH]* → cod* + O*", "abbreviations": {"cod": "1,5-cyclooctadiene, C8H12"}, "face": "Ru(0001)", "method": "r²SCAN+rVV10 single points in two plane-wave PAW programs, our DFT code and VASP 6.6.1 (at 600 eV, mostly on its GW or hard potentials, with real-space projectors and from a rough start in RPBE), on a saddle and the minima on its two sides, as rev-vdW-DF2 made them from a learned potential's path. They share the slab of 64 atoms, the k-mesh and the smearing. Both values are without spin, so that they can be compared. rev-vdW-DF2 found no moment at the saddle, though r²SCAN may have a lower, magnetic state. The minima needn't be the lowest states of the reactants and products, and a star marks what is adsorbed. This tests the programs, and says nothing of the functional's own error.", "bonded": {"before": "O to 2 Ru; C to 1 Ru (×2); C to 2 Ru; H to 1 Ru", "top": "O to 3 Ru; C to 1 Ru (×2); C to 2 Ru; H to 1 Ru", "after": "O to 3 Ru; C to 1 Ru (×4); H to 1 Ru"}, "top_above_the_minimum_before_it_eV": {"our DFT code": 0.44, "VASP": 0.44, "difference": "0.000 eV, 0.0% of their mean size"}, "top_above_the_minimum_after_it_eV": {"our DFT code": 1.569, "VASP": 1.567, "difference": "0.002 eV, 0.1% of their mean size"}, "run_times": ["r²SCAN+rVV10 single point on a slab in our DFT code, with a search for lower electronic states, 3 runs (85 atoms): 162 to 510 s each on 16 vCPUs (AMD EPYC, Intel Xeon)."]}